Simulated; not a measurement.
{"property": "segregation of a dopant, solute or vacancy to a planar fault", "host": "W", "host_structure": "bcc", "fault": "top of the slip by 1/2[1 -1 1] on (1 1 0)", "guest": "As on a site of W", "series": ["Guests on sites of W at the top of the slip by 1/2[1 -1 1] on (1 1 0) in bcc W"], "definition": "A segregation energy is that of the cell with the guest at a site, less that with it at the reference, 10.2 Å from the fault's middle. A negative one means that the fault binds the guest. The crystal has slipped by 0.50 of the vector, where its energy is highest, so a negative one lowers the barrier to slip.", "method": "r²SCAN, with plane waves and PAW, in a fixed periodic cell of 120 sites, in which the faults lie 23 Å apart and the guest 9.0 Å from its images. The learned potential PET-MAD, which knows no charge, relaxed 15 starts, with the guest or its neighbours pushed off each site. r²SCAN relaxed every atom, from each ideal site, keeping each start's symmetry, with each atomic plane's centre held sideways. The plane waves faded out smoothly about a cutoff of 390 eV, with Gaussian smearing of 0.2 eV, and energies are taken to zero width. It was relaxed on 4×3×1 k-points, and its energy is on 7×6×2 (generalised). The DFT code's search for lower electronic states ran on each final structure, on the coarser mesh, and included magnetic ones. PBEsol and RPBE repeated the main sites as single points on r²SCAN's structures, at 330 and 330 eV. The structures were scaled by 0.995 for PBEsol and 1.009 for RPBE, which brings the pure host to that functional's own volume. There is no spin–orbit coupling, and no vibration or temperature. Neighbours are listed out to 3.35 Å, or to 1.22 times the nearest one's distance if that is more.", "known_errors": "These segregation energies haven't been checked against measurements. Wider or longer cells, or denser k-meshes, moved the energies of ten substitutional solutes in nonmagnetic elemental metals by 0.005 eV (5%) on average, and at most by 0.02. Larger cells weren't tried in compounds. A search with three times the starts and no symmetry changed one of 13 cases drawn at random, none of them an interstitial, by over 0.01 eV. That was Ni in TiN, by 0.06, which can leave its site in several directions. A metal's expansion is an estimate, corrected by the finer mesh's stress and a guessed stiffness, and can differ by 0.05 Å from its relaxed structure's.", "segregation_energy_on_the_site_nearest_the_fault's_middle_eV": {"r2SCAN": -1.269, "PBEsol": -1.126, "RPBE": -1.119}, "agreement": "The methods agree on the sign. They span 0.15, or 13% of their mean size.", "sites": [{"height_ang": -1.22, "segregation_energy_eV": {"r2SCAN": -1.269, "PBEsol": -1.126, "RPBE": -1.119}, "r2SCAN": {"without_the_guest": {"neighbours_ang": "6 W at 2.744, 2 W at 2.796, 4 W at 3.169", "bader_charge_e": 0.0}, "neighbours_ang": "1 W at 2.699, 1 W at 2.706, 1 W at 2.737, 1 W at 2.742, 2 W at 2.763, 1 W at 2.796, 1 W at 2.802, 2 W at 3.147, 1 W at 3.182, 1 W at 3.194", "move_off_the_site_ang": 0.03, "bader_charge_e": -0.76, "segregation_on_the_coarser_mesh_eV": -1.32}}, {"height_ang": -3.46, "segregation_energy_eV": {"r2SCAN": -0.011, "PBEsol": 0.002, "RPBE": -0.005}, "r2SCAN": {"without_the_guest": {"neighbours_ang": "2 W at 2.738, 6 W at 2.744, 2 W at 3.164, 4 W at 3.169", "bader_charge_e": 0.0}, "neighbours_ang": "2 W at 2.752, 3 W at 2.760, 3 W at 2.765, 3 W at 3.167, 1 W at 3.173, 1 W at 3.178, 1 W at 3.188", "move_off_the_site_ang": 0.01, "bader_charge_e": -0.73, "segregation_on_the_coarser_mesh_eV": -0.027}}, {"height_ang": -5.69, "segregation_energy_eV": {"r2SCAN": 0.003}, "r2SCAN": {"without_the_guest": {"neighbours_ang": "2 W at 2.738, 6 W at 2.744, 4 W at 3.166, 2 W at 3.169", "bader_charge_e": 0.0}, "neighbours_ang": "2 W at 2.753, 1 W at 2.756, 4 W at 2.763, 1 W at 2.768, 2 W at 3.160, 2 W at 3.170, 1 W at 3.177, 1 W at 3.184", "move_off_the_site_ang": 0.0, "bader_charge_e": -0.72, "segregation_on_the_coarser_mesh_eV": -0.01}}, {"height_ang": -7.93, "segregation_energy_eV": {"r2SCAN": 0.007}, "r2SCAN": {"without_the_guest": {"neighbours_ang": "8 W at 2.745, 6 W at 3.169", "bader_charge_e": 0.0}, "neighbours_ang": "2 W at 2.754, 3 W at 2.761, 2 W at 2.766, 1 W at 2.771, 2 W at 3.165, 3 W at 3.174, 1 W at 3.185", "move_off_the_site_ang": 0.01, "bader_charge_e": -0.72, "segregation_on_the_coarser_mesh_eV": -0.011}}, {"height_ang": -10.18, "role": "the reference", "stands_at_eV": 0.0, "r2SCAN": {"without_the_guest": {"neighbours_ang": "8 W at 2.744, 6 W at 3.169", "bader_charge_e": 0.0}, "neighbours_ang": "2 W at 2.756, 4 W at 2.762, 2 W at 2.768, 2 W at 3.163, 3 W at 3.175, 1 W at 3.185", "move_off_the_site_ang": 0.01, "bader_charge_e": -0.72}}], "change_in_the_fault's_energy_for_each_percent_of_those_sites_mJ_per_m2": {"about": "It's an estimate for dilute guests spread at random, with no segregation. One part sums the energies on the 6 atomic planes of W nearest the fault, and is uncertain by about 0.9, from the reference alone. The other is from the clean fault's energies in the DFT code under biaxial strains of ±2%, as each per cent changes the lattice by −0.028%, taken as alike along all axes.", "r2SCAN": -58.2, "its_parts": {"from_the_sites": -57.6, "from_the_lattice": -0.5}}, "relaxation_volume_at_the_reference_from_the_cell's_pressure_r2SCAN_ang3": -1.4, "clean_fault_r2SCAN": {"energy_mJ_per_m2": 1942, "expansion_along_the_normal_ang": 0.18, "volume_for_each_site_ang3": 16.04}, "perfect_crystal_r2SCAN": {"space_group": "Im-3m (229)", "unstrained_cell_to_which_the_indices_refer": {"a_ang": 3.169, "b_ang": 3.169, "c_ang": 3.169, "alpha": 90.0, "beta": 90.0, "gamma": 90.0}, "bulk_modulus_at_fixed_shape_and_sites_GPa": 319}, "structures_r2SCAN": {"about": "The atoms are those nearest the guest, in Å from it, with z along the fault's normal.", "cell_ang": [[7.318, -5.175, 0.0], [1.83, 10.35, 0.0], [0.457, -1.294, 22.59]], "at_a_height_of_-1.22_ang": ["As 0.000 0.000 0.000", "W 0.903 1.296 -2.189", "W -0.911 -1.305 -2.189", "W 2.736 -0.015 0.042", "W -2.741 0.001 0.041", "W 1.351 -0.044 2.407", "W -1.362 0.034 2.406", "W -0.928 2.638 0.029", "W 0.919 -2.647 0.030", "W 1.830 -1.303 -2.203", "W -1.838 1.295 -2.205", "W 1.826 2.606 0.037", "W -1.836 -2.613 0.039", "W 0.471 2.627 2.494", "W -0.477 -2.637 2.496", "W -2.286 2.584 2.456", "W 2.280 -2.592 2.454", "W -0.003 -0.004 -4.431", "W 3.654 1.289 -2.199", "W -0.006 3.880 -2.206", "W -3.661 -1.299 -2.200", "W 0.000 -3.888 -2.205", "W 3.656 -2.592 0.013", "W 4.108 0.007 2.467", "W 3.200 2.587 2.472", "W -3.205 -2.596 2.474", "W -0.460 1.284 4.693", "W 0.453 -1.293 4.693"], "at_the_reference": ["As 0.000 0.000 0.000", "W 0.920 1.299 -2.248", "W -0.925 2.598 0.006", "W -0.923 -1.310 -2.247", "W 2.762 -0.008 0.003", "W -2.763 -0.003 0.005", "W 0.921 1.297 2.260", "W 0.922 -2.609 0.005", "W -0.922 -1.308 2.260", "W -1.830 1.289 -2.234", "W 1.829 -1.300 -2.233", "W -1.831 1.289 2.249", "W 1.835 2.591 0.006", "W 1.829 -1.300 2.248", "W -1.836 -2.603 0.005", "W -0.002 3.875 -2.229", "W -0.001 -0.006 -4.473", "W 3.658 1.286 -2.229", "W -3.660 -1.296 -2.228", "W -0.003 3.875 2.244", "W -3.659 2.581 0.005", "W 0.002 -3.885 -2.229", "W 3.659 1.286 2.243", "W -0.001 -0.005 4.484", "W -3.660 -1.296 2.243", "W 0.001 -3.885 2.243"]}, "run_times": ["r²SCAN relaxation of the perfect crystal, in the DFT code (1 atoms): 11 s on 8 vCPUs (AMD EPYC).", "r²SCAN single points of the perfect crystal, in the DFT code (10 atoms): 65 s on 8 vCPUs (AMD EPYC).", "r²SCAN relaxations and single points along a slip, in the DFT code (10 atoms): 634 s on 16 vCPUs (AMD EPYC).", "a search of a guest's sites and forms on the learned potential PET-MAD (120 atoms): 33 s on 16 vCPUs (Intel Xeon).", "r²SCAN runs of the wide cell without a guest, in the DFT code, 2 runs (120 atoms): 222 to 864 s each on 16 vCPUs (AMD EPYC).", "r²SCAN relaxation and single point of a guest at one site, in the DFT code, 5 runs (120 atoms): 1,634 to 2,654 s each on 16 vCPUs (AMD EPYC, Intel Xeon, Intel Xeon 6975P-C).", "PBEsol search for the perfect crystal's volume, in the DFT code (1 atoms): 5 s on 8 vCPUs (AMD EPYC).", "PBEsol single points on r²SCAN's structures, in the DFT code, 3 runs (120 atoms): 867 to 1,218 s each on 16 vCPUs (AMD EPYC 9755, Intel Xeon, Intel Xeon 6975P-C).", "RPBE search for the perfect crystal's volume, in the DFT code (1 atoms): 5 s on 8 vCPUs (AMD EPYC).", "RPBE single points on r²SCAN's structures, in the DFT code, 3 runs (120 atoms): 786 to 1,259 s each on 16 vCPUs (AMD EPYC 9755, Intel Xeon, Intel Xeon 6975P-C)."]}